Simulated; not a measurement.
{"series": "Ru clusters on Ru(0001), with a quarter layer of O in hcp hollows (2×2)", "what_changes": "the number of atoms", "about": "These values are gathered from the members' own records, and the series may have further members that aren't given here. A pair of members is compared in the methods that have both. The methods disagree on it if two put it in opposite orders, each by more than any stated margin, and it's otherwise too close to tell if one is within that margin. Signs are counted likewise. A percentage is null where the mean size is within the margin. Agreement between methods doesn't show that they're right.", "quantities": [{"quantity": "energy per atom over the bulk metal, in eV", "methods_and_checks": ["Slab DFT in our DFT code, on the lowest flat and heaped clusters that a search with learned potentials and DFT found. Each semilocal method relaxed those, and any hybrid's or VASP's values are single points. A positive binding is a gain. One that breaks or much stretches a bond of the slab counts as reacted, and is used only where no other was found, or where most clusters react. A cluster is heaped if an atom sits on top of others, or stands over 1.2 Å above one and clearly further from the slab, so an upright one counts. Any other is called flat, and can be tilted, puckered or even three-dimensional. Either may be a saddle. This method missed our own marks against measurements. In r²SCAN+rVV10, dimers' binding on metals had a median error of 47% (0.09 eV; always guessing the measured median gives 34%), too strong in 6 of 14, with the right sign in 10 of 11 changes over 0.1 eV. Lone atoms' binding, nearly all on metals, had a median error of 26% (0.53 eV; always guessing the measured median gives 15%), too strong in 21 of 26, with the right sign in 48 of 62 changes over 0.1 eV. Whether the flat cluster of six is the lower gave the observed wetting in 50 of 59 pairs, and wrongly said 'wets' in 9 and 'does not wet' in 0, while guessing that metals alone are wetted gets 50. No nitride, silica or passivated face was among these. The search can miss a form's lowest cluster, and the slab, its mesh or a sheet's cell can be too small. A search of twice the effort from another seed, on 25 random pairs whose surface mostly stays intact, ended over 0.1 eV lower for 8 of 129 structures and as much higher for 1 (by at most 1.2 eV, or 11% of that one's binding against free atoms). It found 6 forms that the first hadn't, and missed 3. With a denser mesh (and a metal one layer thicker) or a wider sheet, the binding per atom of 12 clusters of four against free atoms moved by at most 0.09 eV (2%). Heaped less flat moved by at most 0.11 eV (10% of its mean size), but for one case whose new search missed the lowest heap, by 2.0 eV."], "members": [{"member": "2 atoms", "note": "The surface reacts, and a lower structure may well have been missed.", "r²SCAN+rVV10": 1.55, "RPBE": 1.25, "PBEsol": 1.53}, {"member": "3 atoms", "note": "The surface reacts, and a lower structure may well have been missed.", "r²SCAN+rVV10": 1.18, "RPBE": 0.99, "PBEsol": 1.18}], "agreement": {"margin": 0.04, "all methods": {"on_each_member's_sign": {"agree": 2, "disagree": 0}, "on_each_pair's_order": {"agree": 1, "disagree": 0}}, "RPBE against r²SCAN+rVV10": {"on_each_member's_sign": {"agree": 2, "disagree": 0}, "on_each_pair's_order": {"agree": 1, "disagree": 0}, "mean_difference": -0.245, "mean_absolute_difference_as_percent_of_the_mean_size": 17.9, "mean_absolute_difference_in_changes_between_members_as_percent_of_their_mean_size": 29.7}, "PBEsol against r²SCAN+rVV10": {"on_each_member's_sign": {"agree": 2, "disagree": 0}, "on_each_pair's_order": {"agree": 1, "disagree": 0}, "mean_difference": -0.01, "mean_absolute_difference_as_percent_of_the_mean_size": 0.7, "mean_absolute_difference_in_changes_between_members_as_percent_of_their_mean_size": 5.4}}}]}